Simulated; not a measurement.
{"film": "amorphous In–Ga–Zn oxide (In:Ga:Zn = 3:2:1)", "defect": "one H in an oxygen vacancy", "series": "Single H atoms in oxygen vacancies in amorphous In–Ga–Zn oxide (In:Ga:Zn = 3:2:1), from site to site", "method": "Plane-wave PAW DFT in our DFT code, at the one k-point (¼, ¼, ¼) and at the film's own fixed lattice. r²SCAN found the structures, with the middle of a smooth cutoff at 330 eV in the searches and then at 540 eV. HSE06, DD-PBE0 and HISS are single points at those structures, at 510 eV. DD-PBE0 has 1/ε∞ = 0.267 of exact exchange, by the film's calculated ε∞, and HISS is a double range-separated hybrid. An even number of electrons was relaxed without spin, and then tested for a lower magnetic state in r²SCAN, but in the hybrids only at saddles with a narrow gap. \"HSE06, relaxed\" is no single point, but has each structure converged again in HSE06. At each charge DFT relaxed starting structures about the site, and for a full shell that stayed there a learned potential proposed more. The lowest form at the site was taken, which needn't be the lowest in the cell. Where hops were searched, it then settled, step by step, into any lower minimum that it reaches with its electrons kept, either over less than 0.2 eV or, if that minimum is no hop away, by a way no higher than its lowest hop. Values are for the settled form unless they say otherwise. Only forms with the H on metal were searched, and a hydroxyl beside trapped electrons may lie lower. Further electrons count as the defect's if a metal within 4.2 Å of the H has a good share of them, so their trap may be a new bond beside it. Some starts at −1 moved metals or an O by 1 to 3 Å to make room for one, and how fast such a form arises is unknown. The learned potential followed up only the first round of those starts, and only where that gave a new or lower form. A hop moves an O or H by over 1.5 Å to another site, or changes what an H is bonded to. It keeps any trapped electrons at every minimum and saddle on its way, and in r²SCAN has a barrier back of at least 0.15 eV. Its barrier is r²SCAN's highest saddle over the start, with no zero-point energy or correction for images. Where it has several, those within 0.1 eV of that one were tested too, and some lower ones, as where its prefactor is large. Its rate adds the waiting time over any of them that lengthens the wait by a quarter or more in some method. An untested one may still be the slowest. A rate is along that one way, and counts no time in any minimum but the start. A hop's end may fall further. A single hop may be undone, so these aren't the activation energies of diffusion. Climbing-image nudged elastic bands (NEBs) ran towards the likeliest neighbouring minima. A saddle was sought at each hump, and any that converged was relaxed down both sides, until saddles, or NEBs with no hump, joined the two ends, or a few rounds had run. The lowest hops found are given, with each sort of end in turn. Rates are from harmonic transition-state theory with quantum modes and no thermal expansion, times Skodje and Truhlar's tunnelling factor for a parabolic barrier. A prefactor is one saddle's rate divided by exp(−barrier/kT), so it includes the zero-point energy, which the barrier leaves out. Every method's rate has r²SCAN's prefactor, in which any other mode within 15 cm⁻¹ of zero counts as 15. The modes are the whole cell's, at the lower cutoff. Structures and charges are r²SCAN's. In, Ga and Zn count as bonded to O within 2.65, 2.35 and 2.5 Å, and to H within 2.45, 2.2 and 2.25. A bond to O is broken or made if it passes that by 0.15 Å on both sides. Coordinates are in Å from the O, the vacant site, the H or the middle of two H.", "film's_making": "The film is modelled by 8 cubic, periodic and stoichiometric cells of 174 atoms, with no surface and no hydrogen of their own. A learned potential cooled each from a melt, at 10 K/ps from 1,900 to 700 K, at no pressure. r²SCAN relaxed the cells to zero pressure, though a cube keeps a shear stress of about 1 GPa, and aged them: it put a vacancy (neutral, and +2) or a proton at each O, or a hydride beside each metal atom, relaxed, undid that and relaxed again, and kept any form that was over 0.04 eV lower with no O–O or metal–metal bond. A wider search can still find lower ones. A sputtered or ALD film isn't made so, and its structure may differ.", "known_errors": "At 34 sites r²SCAN's search was repeated with twice the effort and another seed. Of their 50 lowest barriers, 37 stayed within 0.05 eV. The rest moved by a median of 24%, and three several-fold, mostly as the defect began in another form. At the full cutoff and with opposite finite differences, 12 hops' r²SCAN prefactors moved by 0.08 of a decade (root mean square; 20%), but the harmonic approximation itself wasn't tested. Converged again in cells eight times as large, in r²SCAN at the lower cutoff, 61 barriers moved by 0.10 eV (root mean square; 12% of their mean), and most where the defect rearranges the film widely. Nine more had saddles whose filled level lay over r²SCAN's conduction edge or within 0.3 eV of it, and at least four of those ionised. Even with their electrons kept at the defect, the nine fell by 25% on average (17% in HSE06 at those structures), and two by over 75%. At the same structures, 31 r²SCAN barriers differed in VASP by 0.05 eV (root mean square; 6%). Against the RPA at the same structures, 36 barriers of defects with H were on average 12% lower in r²SCAN, and 7 to 8% in HSE06 and DD-PBE0, while HISS's scattered by 12%. For 24 of bare vacancies, the root mean square difference was 5% in HSE06 and DD-PBE0, 10% in r²SCAN and 14% in HISS.", "lab_check": "We found no measured barrier or rate that is known to be this defect's, so these values are unchecked. Models of films' anneals and transistors' drift that were built on like calculations have missed their tests against measurements.", "cell": {"atoms": "In36 Ga24 Zn12 O102", "side_Å": 13.09, "film's_density_g/cm³": 6.15}, "site": "cell 6, site 118 (GaZn3), an O that was chosen at random, apart from its cell's others", "charges": [{"charge": "+1", "start": {"vacant_O_site_in_the_perfect_film": {"its_metals_(and_how_many_O_each_has)": "Ga at 1.85 Å (4 O), Zn at 1.98 Å (5 O), Zn at 2.09 Å (4 O), Zn at 2.17 Å (5 O)", "Bader_charge_e": -1.31, "electron's_potential_energy_over_the_mean_at_O_eV": 0.36}, "hydrogen_is": "H on metal", "hydrogen": [{"nearest_O_Å": 2.638, "its_metals": "Ga at 1.64 Å (3 O), Zn at 1.89 Å (4 O)", "Bader_charge_e": -0.46}]}, "search": "36 relaxations at neighbouring places, 31 NEBs and 36 saddles", "ionising": "It can give electrons to the conduction band, as it becomes a hydroxyl. In r²SCAN the lowest such way found has its top 1.63 eV over the start. That is only an upper bound, and has no rate, since the band lies well over its true edge at this k-point.", "hops": [{"hop": "from H on metal to a hydroxyl", "saddles_on_the_way": 1, "H_moves_Å": [2.38], "film's_change": {"furthest_move": "Zn by 0.64 Å", "move_over_0.5_Å": "1 Zn and 1 O", "bonds_broken": "2 In–O and 1 Zn–O", "bonds_made": "1 In–O, 1 Ga–O and 1 Zn–O"}, "saddle": {"its_unstable_mode_moves_most": "H", "hydrogen": [{"nearest_O_Å": 1.414, "next_O_Å": 2.48, "between_those_O_Å": 2.8, "nearest_O's_metals": "Zn at 2.00 Å (4 O), In at 2.16 Å (6 O), In at 2.23 Å (5 O)", "its_metals": "Ga at 1.73 Å (3 O)", "Bader_charge_e": -0.02}], "atoms_within_3.5_Å_of_the_moving_H_xyz": "H 0.00 0.00 0.00; O -0.09 -1.18 0.77; Ga 1.10 0.58 -1.20; Zn -1.12 -0.09 2.10; O 1.51 -1.25 -1.53; In -0.41 -2.29 -1.07; Zn 0.63 2.34 1.02; O 0.24 1.16 2.49; O 2.11 1.78 -0.07; O -1.31 -0.84 -2.48; Zn -2.09 0.95 -1.86; In 1.43 -2.39 1.86; O 1.37 1.07 -3.00", "imaginary_wavenumber_cm⁻¹": 1276}, "end": {"hydrogen_is": "a hydroxyl", "hydrogen": [{"nearest_O_Å": 0.97, "next_O_Å": 2.09, "between_those_O_Å": 2.69, "nearest_O's_metals": "Zn at 2.10 Å (4 O), In at 2.25 Å (5 O), In at 2.31 Å (6 O)", "Bader_charge_e": 0.55}], "trapped_electrons": {"of_the_highest_filled_level": "Ga with 3 O has 22% (and gains 0.72 e), Zn with 3 O has 19% (and gains 0.41 e)", "closest_of_those_metals": "Ga–Zn at 2.50 Å, against 3.21 in the perfect film"}}, "end_over_the_start_eV": {"r²SCAN": 0.3, "HSE06": 0.31, "DD-PBE0": 0.34, "HISS": 0.51, "HSE06, relaxed": 0.34}, "barrier_eV": {"r²SCAN": 1.28, "HSE06": 1.39, "DD-PBE0": 1.44, "HISS": 1.67, "HSE06, relaxed": 1.4}, "barrier's_range_across_methods": {"eV": 0.4, "percent_of_their_mean": 28}, "repeats": [{"method": "Exact exchange with RPA correlation in our DFT code, on r²SCAN's orbitals, with a screening cutoff of 200 eV and at the same k-point and structures. The program warns of so coarse a mesh, but in one InGaZnO₄ cell a 2×2×2 one moved a level and two barriers by under 0.01 eV (about 1% of a barrier).", "barrier_eV": 1.55}], "zero-point_change_eV": -0.1, "rates": {"100 °C": {"prefactor_THz": 2300.0, "log10_of_the_rate_per_second": {"r²SCAN": -1.9, "HSE06": -3.5, "DD-PBE0": -4.0, "HISS": -7.2, "HSE06, relaxed": -3.5}, "range_in_decades": 5.3, "H's_rate_over_D's": 3.8}, "250 °C": {"prefactor_THz": 680.0, "log10_of_the_rate_per_second": {"r²SCAN": 2.5, "HSE06": 1.4, "DD-PBE0": 1.0, "HISS": -1.3, "HSE06, relaxed": 1.4}, "range_in_decades": 3.8, "H's_rate_over_D's": 2.1}, "400 °C": {"prefactor_THz": 440.0, "log10_of_the_rate_per_second": {"r²SCAN": 5.1, "HSE06": 4.2, "DD-PBE0": 3.9, "HISS": 2.1, "HSE06, relaxed": 4.2}, "range_in_decades": 3.0, "H's_rate_over_D's": 1.8}}}, {"hop": "H moves among the metals", "saddles_on_the_way": 1, "H_moves_Å": [2.66], "film's_change": {"furthest_move": "O by 2.30 Å", "move_over_0.5_Å": "9 O and 1 Zn", "bonds_broken": "7 In–O", "bonds_made": "4 In–O, 2 Ga–O and 2 Zn–O"}, "saddle": {"its_unstable_mode_moves_most": "H", "hydrogen": [{"nearest_O_Å": 2.515, "its_metals": "Zn at 1.70 Å (4 O)", "Bader_charge_e": -0.46}], "atoms_within_3.5_Å_of_the_moving_H_xyz": "H 0.00 0.00 0.00; Zn 0.24 -0.22 1.67; Ga 0.72 -2.16 -0.18; O 1.82 -1.36 1.08; O -1.51 0.55 2.07; O 0.94 1.68 -1.82; O 0.98 -1.68 -1.98; Ga -0.19 2.66 -0.77; O -1.02 -2.55 0.52; In 0.15 0.20 -2.94; Zn -2.32 -1.76 -0.87; O -1.76 -0.80 -2.61; O 0.06 3.11 1.00; O -1.89 2.36 -1.56; O -3.41 -0.29 -0.05; O 0.99 1.41 2.96", "imaginary_wavenumber_cm⁻¹": 208}, "end": {"hydrogen_is": "H on metal", "hydrogen": [{"nearest_O_Å": 2.494, "its_metals": "Ga at 1.64 Å (4 O), Zn at 2.05 Å (5 O)", "Bader_charge_e": -0.44}]}, "end_over_the_start_eV": {"r²SCAN": 0.67, "HSE06": 0.66, "DD-PBE0": 0.67, "HISS": 0.71, "HSE06, relaxed": 0.67}, "barrier_eV": {"r²SCAN": 1.29, "HSE06": 1.34, "DD-PBE0": 1.35, "HISS": 1.47, "HSE06, relaxed": 1.35}, "barrier's_range_across_methods": {"eV": 0.18, "percent_of_their_mean": 13}, "zero-point_change_eV": -0.07, "rates": {"100 °C": {"prefactor_THz": 85.0, "log10_of_the_rate_per_second": {"r²SCAN": -3.4, "HSE06": -4.1, "DD-PBE0": -4.3, "HISS": -5.9, "HSE06, relaxed": -4.3}, "range_in_decades": 2.5, "H's_rate_over_D's": 1.5}, "250 °C": {"prefactor_THz": 63.0, "log10_of_the_rate_per_second": {"r²SCAN": 1.4, "HSE06": 0.9, "DD-PBE0": 0.8, "HISS": -0.3, "HSE06, relaxed": 0.8}, "range_in_decades": 1.8, "H's_rate_over_D's": 1.4}, "400 °C": {"prefactor_THz": 54.0, "log10_of_the_rate_per_second": {"r²SCAN": 4.1, "HSE06": 3.7, "DD-PBE0": 3.6, "HISS": 2.7, "HSE06, relaxed": 3.7}, "range_in_decades": 1.4, "H's_rate_over_D's": 1.3}}}, {"hop": "from H on metal to a hydroxyl", "saddles_on_the_way": 1, "H_moves_Å": [2.4], "film's_change": {"furthest_move": "Zn by 1.21 Å", "move_over_0.5_Å": "1 Zn", "bonds_broken": "2 Zn–O"}, "saddle": {"its_unstable_mode_moves_most": "H", "hydrogen": [{"nearest_O_Å": 1.351, "next_O_Å": 2.64, "between_those_O_Å": 2.86, "nearest_O's_metals": "In at 2.16 Å (6 O), In at 2.19 Å (6 O), In at 2.21 Å (6 O)", "its_metals": "Zn at 1.79 Å (3 O), Ga at 1.89 Å (3 O)", "Bader_charge_e": -0.04}], "atoms_within_3.5_Å_of_the_moving_H_xyz": "H 0.00 0.00 0.00; O -0.37 -0.97 -0.87; Zn -1.12 1.40 -0.01; Ga 1.76 0.53 0.45; In 0.49 -2.38 0.60; In 0.37 0.14 -2.57; O 2.33 -1.23 0.05; O -0.54 1.95 -1.81; O -2.71 -0.02 0.24; O 2.14 1.07 -1.35; O 0.88 -1.29 2.35; In -2.32 -1.90 -1.21; O -2.03 -2.71 0.87", "imaginary_wavenumber_cm⁻¹": 1338}, "end": {"hydrogen_is": "a hydroxyl", "hydrogen": [{"nearest_O_Å": 0.99, "next_O_Å": 1.81, "between_those_O_Å": 2.62, "nearest_O's_metals": "In at 2.22 Å (6 O), In at 2.25 Å (6 O), In at 2.29 Å (6 O)", "Bader_charge_e": 0.59}], "trapped_electrons": {"of_the_highest_filled_level": "Zn with 2 O has 22% (and gains 0.53 e), Ga with 3 O has 21% (and gains 0.62 e)", "closest_of_those_metals": "Zn–Ga at 2.53 Å, against 3.21 in the perfect film"}}, "end_over_the_start_eV": {"r²SCAN": 0.62, "HSE06": 0.6, "DD-PBE0": 0.63, "HISS": 0.78, "HSE06, relaxed": 0.63}, "barrier_eV": {"r²SCAN": 1.56, "HSE06": 1.64, "DD-PBE0": 1.68, "HISS": 1.92, "HSE06, relaxed": 1.65}, "barrier's_range_across_methods": {"eV": 0.37, "percent_of_their_mean": 22}, "zero-point_change_eV": -0.08, "rates": {"100 °C": {"prefactor_THz": 540.0, "log10_of_the_rate_per_second": {"r²SCAN": -6.3, "HSE06": -7.4, "DD-PBE0": -8.0, "HISS": -11.3, "HSE06, relaxed": -7.6}, "range_in_decades": 5.0, "H's_rate_over_D's": 4.2}, "250 °C": {"prefactor_THz": 150.0, "log10_of_the_rate_per_second": {"r²SCAN": -0.8, "HSE06": -1.6, "DD-PBE0": -2.0, "HISS": -4.4, "HSE06, relaxed": -1.7}, "range_in_decades": 3.5, "H's_rate_over_D's": 2.2}, "400 °C": {"prefactor_THz": 98.0, "log10_of_the_rate_per_second": {"r²SCAN": 2.3, "HSE06": 1.7, "DD-PBE0": 1.4, "HISS": -0.4, "HSE06, relaxed": 1.6}, "range_in_decades": 2.7, "H's_rate_over_D's": 1.8}}}]}], "note_on_the_runs": "A run of rough relaxations has up to four, with the time of all and the steps of the longest.", "run_times": ["rough r²SCAN relaxations of a search, in our DFT code, 9 runs (174 atoms): 228 to 503 s each on 8 vCPUs (AMD EPYC).", "rough r²SCAN bands, with their saddles and descents, in our DFT code, 31 runs (174 atoms): 107 to 2,215 s each on 8 vCPUs (AMD EPYC).", "r²SCAN saddle search and single point, in our DFT code, 4 runs (174 atoms): 224 to 274 s each on 8 vCPUs (AMD EPYC).", "single points in HSE06, DD-PBE0, HISS, with the search for lower states, in our DFT code, 5 runs (174 atoms): 767 to 2,510 s each on 16 vCPUs (AMD EPYC, Intel Xeon).", "HSE06 saddle search and single point, in our DFT code, 2 runs (174 atoms): 1,021 to 3,020 s each on 16 vCPUs (AMD EPYC, Intel Xeon).", "r²SCAN relaxation and single point, in our DFT code, 3 runs (174 atoms): 231 to 279 s each on 8 vCPUs (AMD EPYC).", "HSE06 relaxation and single point, in our DFT code, 3 runs (174 atoms): 425 to 835 s each on 16 vCPUs (AMD EPYC, Intel Xeon).", "the whole cell's rough r²SCAN force constants, by finite differences, in our DFT code, 4 runs (174 atoms): 208 to 216 s each on one H100.", "single points in HSE06, DD-PBE0, HISS, with the search for lower states, in our DFT code (174 atoms): 110 s on one H100.", "HSE06 saddle search and single point, in our DFT code (174 atoms): 31 s on one H100.", "single point with r²SCAN, then the RPA, in our DFT code, 2 runs (174 atoms): 101 to 291 s each on one H100."]}